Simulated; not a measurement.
{"formula": "Sr5Rh", "space_group": "Pnma", "property": "Bader charges", "method": {"name": "r²SCAN, with Bader's analysis of the density", "program": "our DFT code", "known_error": "In our tests on over 100 crystals, our DFT code's and VASP's mean charges of an element differed by 0.01 e in the median, and by about 0.3 e at most, in perchlorates, where our DFT code's match a calculation with all the electrons."}, "notes": ["Sites are numbered by element in the order of the structure's list, and are given only where an element's atoms differ by 0.05 e or more.", "A Bader charge is not an oxidation state: in a salt it's usually smaller, and in an alloy it also counts how the atoms share the space.", "Our own script averages the atoms' charges, and gives any maximum of the density on a bond between two like atoms of a non-metal or metalloid to those atoms."], "caution": "Some of these results are doubtful; see the notes after them.", "values": {"mean_charges_e": null}, "structure": {"cell": {"a": 8.064, "b": 17.644, "c": 7.329}, "sites": [["Sr", "4c", 0.081, 0.25, 0.1691], ["Sr", "8d", 0.0349, 0.6496, 0.3158], ["Sr", "8d", 0.1963, 0.5631, 0.8533], ["Rh", "4c", 0.2563, 0.25, 0.5342]], "relaxed_in": "r²SCAN", "starting_structure": "a guess, made by putting other elements into another crystal's structure, and relaxing or resizing it with learned potentials"}, "ground_state": {"method": "r²SCAN", "program": "our DFT code", "energy_above_hull_meV_per_atom": 31, "magnetic_order": "ferromagnetic"}, "notes_on_the_results": {"notes": ["A run for this analysis departs from the ground state's: a moment differs by 0.22 μB. So one of the two isn't converged, or they are in different states. For that reason its figures, which follow, don't count as the crystal's values.", "Bader charges, in e, as each element's mean: Sr +0.59 and Rh −2.97.", "Where an element's atoms differ, their charges by site are: Sr1 +0.90, Sr2 +0.87 and Sr3 +0.16.", "The atoms' regions have mean volumes, in Å³, of: Sr 40.0 and Rh 60.8.", "The remaining notes are on the crystal's structure and ground state.", "DFT often gives a metal weak moments that the real one lacks, so this one's may not be real."]}, "run_times": {"this_property": ["Our DFT code, r²SCAN single point with Bader charges, 2 runs (24 atoms, 100 k-points, spin-polarised): 6.3 to 9.6 min each on 16 vCPUs (Intel Xeon)."]}}